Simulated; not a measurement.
{"reaction": "TaH2F3 + H2 → TaH3F2 + HF", "what": "Hydrogenolysis in the gas: one H of H2 takes the place of F on Ta, and that leaves with the other.", "about": "One reaction of two uncharged molecules in the gas. The first is a precursor for atomic layer or chemical vapour deposition, a fragment of one or the product of its earlier exchanges, and the other a co-reactant, etchant, by-product or radical that it may meet. Such reactions run where doses overlap, and are only analogues of those on a surface. The reaction was listed by rule, so the same pair may react faster in another way, and its molecules may never have been made. Each is taken as a monomer, though some, such as BH3 and many of Al's, dimerise. Formulas show which atoms are joined, and no multiple bonds.", "method": {"program": "PySCF 2.15.1, in Gaussian basis sets with density fitting. Elements beyond Kr have scalar-relativistic core potentials, and lighter ones no relativity.", "search": "The learned potential OrbMol-v2 searched each molecule's shapes, conformers and spins. It sought the path from random guesses with the bonds half made, and by drawing the free molecules together, and followed each saddle down on both sides. Isomers of one complex are taken to interconvert freely.", "structures": "The lowest few forms of each molecule and the lowest path's saddles were relaxed in ωB97X-D3(BJ), in def2-TZVP with def2-SVP on C and H. So were that path's intermediates, and the reactants' complex and the deepest one where the potential binds them by over 34 kJ/mol, in one whole spin. That functional also gave the harmonic vibrations (by finite differences), the dipoles, the Mayer bond orders and the Hirshfeld charges, whose free atoms are spherical, spin-restricted Hartree–Fock ones.", "energies": "Single points on those structures in def2-TZVPD, with no counterpoise correction. ωB97M-V is the main method, and each molecule has the spin that is lowest in it. Open shells are unrestricted, and so is a singlet saddle, pair's complex or molecule with a partly filled d shell, where ωB97X-D3(BJ) finds that lower. Those states were tested for stability only in that functional, from which the others start. The d⁰ molecules of Cr, Ru and Os were tested too, unless a doubt says otherwise, but are taken as open shells only where all four functionals prefer that by 8 kJ/mol or more, since exact exchange favours it. Other singlet molecules are restricted and untested. r²SCAN has no exact exchange, and usually puts barriers too low. Spin–orbit coupling is left out, but for the levels of free O, OH and halogen atoms, which are from separate first-order PBE0 runs in our DFT code.", "CCSD(T)": "On restricted Hartree–Fock orbitals with a frozen core, in def2-TZVPP, plus MP2's change on going to def2-QZVPP. It isn't extrapolated to a complete basis. Transition metals' outer s and p shells, and the d shells of Ga to Br and In to I, are correlated in these valence bases with no counterpoise correction, which overbinds their saddles and complexes (by up to 26 kJ/mol, or 39%, in a few tests in MP2).", "thermal_terms": "Ideal gases at 1 bar, of rigid rotors with unscaled harmonic vibrations, each in one conformer. The entropy of modes under about 100 cm⁻¹ is damped by Grimme's formula. All the methods share these terms.", "rates": "Transition-state theory from the free reactants over each saddle, with Eckart's tunnelling. That is in series with their meeting, as hard spheres 5 Å across, and with the products' parting, by detailed balance with such a meeting (or for a single product, with its falling apart at kT/h). They're forward rates, in the limit of high pressure, with any complex in a steady state. An error of 10 kJ/mol changes one eightfold at 300 °C. The shared entropies' error can be tenfold too, and isn't in the spread."}, "known_errors": ["Against measurements on small molecules, ωB97M-V missed three of our five marks. Its reaction enthalpies are off by 7 kJ/mol on average (8%) in 27 cases with no transition metal, which passed, and by 20 (24%) in 14 with one, which missed. Its 16 rates of abstraction are off threefold on average, which passed. Its 12 other rates are off twentyfold, and their changes between like cases by 106%, which missed. The worst are its only two of transition metals: Ti(NMe2)4 with NH3 is ten million times too slow, for no known reason, and Fe(CO)4 with H2, which changes spin, 20,000 times too fast. Its 20 activation energies are off by 7 kJ/mol (42%), which missed. In that order CCSD(T), which lacks that Ti case, is off by 6%, 16%, elevenfold, eightfold and 21%. Four more cases have no calculated rate. Nearly all the rates are of silanes and germanes, and none is of Mo, W, Ru, Rh or Ir, nor of an exchange between centres, a silylation, an addition to an oxo or a transfer of O.", "In 47 random cases with a rate, most of them small, a separate search from other random starts gave one over ten times higher in 1 (2%), by 300,000 times, and over ten times lower in 2.", "DFT refines only the potential's lowest saddle for a stage, unless that fails. "], "molecules": {"TaH2F3": {"spin": "singlet", "reacting_bonds": ["Ta–F 1.87 Å, order 1.06"], "charges_e": ["Ta +0.84"], "dipole_D": 0.05, "symmetry_number": 2}, "H2": {"spin": "singlet", "reacting_bonds": ["H–H 0.76 Å, order 1.00"], "dipole_D": 0.0, "symmetry_number": 2}, "TaH3F2": {"spin": "singlet", "reacting_bonds": ["Ta–H 1.73 Å, order 0.96"], "charges_e": ["Ta +0.73"], "dipole_D": 1.31, "symmetry_number": 2}, "HF": {"spin": "singlet", "reacting_bonds": ["H–F 0.93 Å, order 0.97"], "dipole_D": 1.9, "symmetry_number": 1}}, "reaction_enthalpy_at_298_K_kJ_mol": {"ωB97M-V": 156.6, "PW6B95-D3(BJ)": 160.2, "PBE0-D3(BJ)": 149.9, "r²SCAN-D4": 175.8, "CCSD(T)": 151.1, "range": "25.9 kJ/mol, 16% of their mean size", "signs": "agree"}, "of_which_zero_point_kJ_mol": 9.2, "reaction_entropy_at_298_K_J_mol_K": 24.1, "ωB97M-V_reaction_free_energy_at_1_bar_kJ_mol": {"100 °C": 147.6, "200 °C": 145.4, "300 °C": 143.2, "400 °C": 141.2}, "paths": [{"whole_spin": "singlet", "tries": 192, "path": "The lowest found. A lower one may exist.", "stages": [{"saddle_between": "the reactants' complex and the products' complex, by descents in DFT", "imaginary_mode_cm-1": "427i", "enthalpy_over_the_free_reactants_at_298_K_kJ_mol": {"ωB97M-V": 136.8, "PW6B95-D3(BJ)": 140.4, "PBE0-D3(BJ)": 127.3, "r²SCAN-D4": 136.4, "CCSD(T)": 136.5, "range": "13.1 kJ/mol, 10% of their mean size", "signs": "agree"}, "of_which_zero_point_kJ_mol": 12.8, "entropy_at_298_K_J_mol_K": -116.9, "parting": ["Ta–F 2.22 Å, order 0.39", "H–H 1.15 Å, order 0.26"], "forming": ["Ta–H 1.87 Å, order 0.67", "H–F 1.07 Å, order 0.57"], "other_bonds_between_the_two": ["Ta–H 2.10 Å, order 0.17"], "charge_on_the_first_reactants_atoms_e": -0.05, "structure_Å": "Ta 0.00 0.00 0.00; F 1.61 -1.28 -0.83; F -0.69 -1.70 0.32; F -1.23 1.22 0.64; H 1.24 0.43 1.16; H -0.18 0.47 -1.68; H 1.50 0.83 -0.74; H 1.86 -0.25 -0.94"}], "lowest_complexes_found": [{"what": "the reactants' complex", "enthalpy_over_the_free_reactants_at_298_K_kJ_mol": {"ωB97M-V": -22.0, "PW6B95-D3(BJ)": -23.7, "PBE0-D3(BJ)": -29.8, "r²SCAN-D4": -28.6, "range": "7.8 kJ/mol, 30% of their mean size", "signs": "agree"}, "entropy_at_298_K_J_mol_K": -120.1, "parting": ["Ta–F 1.88 Å, order 1.07", "H–H 0.80 Å, order 0.70"], "forming": ["Ta–H 2.10 Å, order 0.24", "H–F 2.67 Å, order 0.00"], "other_bonds_between_the_two": ["Ta–H 2.10 Å, order 0.24"], "charge_on_the_first_reactants_atoms_e": -0.11}]}], "rates": {"°C": [100, 200, 300, 400], "log10_rate_constant_cm3_per_molecule_and_s": {"ωB97M-V": [-31.7, -27.5, -24.8, -22.9], "PW6B95-D3(BJ)": [-32.2, -27.9, -25.1, -23.1], "PBE0-D3(BJ)": [-30.4, -26.5, -23.9, -22.1], "r²SCAN-D4": [-32.7, -27.7, -24.8, -22.9], "CCSD(T)": [-31.6, -27.5, -24.8, -22.8], "range": [2.3, 1.4, 1.2, 1.0]}, "ωB97M-V_log10_chance_per_collision": [-22.9, -18.8, -16.1, -14.2], "ωB97M-V_limited_at_300_°C_by": "a saddle", "ωB97M-V_tunnelling_factor_at_the_highest_saddle": [1.0, 1.0, 1.0, 1.0]}, "run_times": ["search over shapes, conformers and spins, with the learned potential OrbMol-v2, 4 runs (2 to 6 atoms): 12 to 28 s each on 4 vCPUs (AMD EPYC, Intel Xeon).", "ωB97X-D3(BJ) relaxations and vibrations, and single points in four functionals, in PySCF, 3 runs (6 atoms): 88 to 149 s each on 8 vCPUs (AMD EPYC, Intel Xeon).", "search for forms with the ligands in other places, with the learned potential OrbMol-v2, 2 runs (6 atoms): 28 to 34 s each on 4 vCPUs (AMD EPYC).", "ωB97X-D3(BJ) relaxations and vibrations, and single points in four functionals, in PySCF, 3 runs (2 to 6 atoms): 8 to 95 s each on 4 vCPUs (AMD EPYC, Intel Xeon).", "search for a reaction's path, with the learned potential OrbMol-v2, 2 runs (8 atoms): 162 to 307 s each on 16 vCPUs (AMD EPYC).", "ωB97X-D3(BJ) saddle search and vibrations, and single points in four functionals, in PySCF (8 atoms): 319 s on 8 vCPUs (AMD EPYC).", "ωB97X-D3(BJ) relaxation of a complex, its vibrations, and single points in four functionals, in PySCF (8 atoms): 290 s on 8 vCPUs (Intel Xeon).", "CCSD(T) in a triple-zeta basis, and MP2 in that and a quadruple-zeta one, in PySCF, 2 runs (6 to 8 atoms): 214 to 335 s each on 8 vCPUs (AMD EPYC, Intel Xeon).", "CCSD(T) in a triple-zeta basis, and MP2 in that and a quadruple-zeta one, in PySCF, 3 runs (2 to 6 atoms): 4 to 155 s each on 4 vCPUs (AMD EPYC)."]}